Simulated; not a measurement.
{"formula": "RhTi4S8", "space_group": "C2/m", "property": "magnetic ground state among collinear orders", "method": {"name": "r²SCAN", "program": "dft", "known_error": "On metals with no moment on V to Ni or in an f shell in our tests, it told rightly whether a magnet has a net moment or is an antiferromagnet in 4 of 7, gave moments to 7 of 18 that have no magnetic order, and made weak magnets' moments several times too large. Its competing phases and elements may have used one too. Put on one zero, their energies agreed within 0.13 meV per atom in nine of ten, but about one magnetic run in fifty ended in another state."}, "notes": ["The moments are spins alone, and a site's is that within a sphere whose radius is about 0.4 of its atom's shortest bond.", "A label such as Ti1 counts that element's sites, in the structure's order."], "caution": "Some of these results are doubtful; see the notes after them.", "structure": {"cell": {"a": 11.423, "b": 6.856, "c": 8.148, "beta": 133.63}, "sites": [["Rh", "2a", 0, 0, 0], ["Ti", "4h", 0, 0.2603, 0.5], ["Ti", "4i", 0.2617, 0, 0.0053], ["S", "4i", 0.0311, 0, 0.3262], ["S", "4i", 0.4552, 0, 0.6661], ["S", "8j", 0.2077, 0.2449, 0.1685]], "relaxed_in": "r²SCAN", "starting_structure": "a guess, made by putting other elements into another crystal's structure, and relaxing or resizing it with learned potentials"}, "values": {"magnetic_order": "ferromagnetic", "kind_of_order_is_decided_in_this_method": false, "net_moment_μB_per_formula_unit": 0.49, "magnetisation_T": 0.025, "site_moments_μB": {"Rh": 0.21, "Ti1": 0.04, "Ti2": 0.04}, "spin_polarisation_at_fermi_level_percent": -19, "list_of_orders": [{"order": "spins opposed in all of the Rh–Rh pairs at 6.66 Å", "energy_meV_per_magnetic_atom": -0.2}, {"order": "parallel spins", "energy_meV_per_magnetic_atom": 0}, {"order": "no moments", "energy_meV_per_magnetic_atom": 1.0}]}, "ground_state": {"method": "r²SCAN", "program": "dft", "energy_above_hull_meV_per_atom": 0}, "notes_on_the_results": {"notes": ["By their coarse meshes of k-points, the list's energies can be several meV off.", "The polarisation is averaged over about 0.1 eV, and is negative since it favours the minority spin.", "The magnetic order is undecided, since the lowest states are too close to rank with confidence. One of them has opposed spins and no net moment, and the values are for another. DFT often gives a metal weak moments that the real one lacks, so this one's may not be real.", "This is the lowest state found from six collinear starts. The list's distances and energies, per Rh, are from rougher runs with fewer k-points, on the structure relaxed from parallel spins. With the full k-points, and relaxed only where that promised a gain, the best other state lies 0.2 meV per Rh higher."]}}